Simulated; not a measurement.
{"formula": "LiGd(CN2)2", "space_group": "P2_1/m", "property": "effective masses", "method": {"name": "r²SCAN without spin–orbit coupling or phonons, as the bare bands' conductivity masses, averaged over each edge's carriers at 300 K", "program": "The DFT code and BoltzTraP2 26.3.1"}, "notes": ["A carrier's mass is the harmonic mean over directions.", "The distance to the next band is the least at one k-point, among the states within 0.1 eV of the edge.", "The masses are averaged over magnetic domains.", "Spin–orbit coupling on its heavy atoms can change the masses markedly.", "The moments are held in their order, which a real crystal may have lost at 300 K. Another order, even of nearly the same energy, can halve or double a heavy mass.", "Values are capped at 50 mₑ. A heavier mass is only rough, and the interpolation's noise can make it far too light.", "The remaining notes are on the crystal's structure and ground state.", "The gap in r²SCAN is typically 20 to 30% too narrow, by our tests.", "r²SCAN can choose the wrong magnetic order, or give one to a crystal that really has none."], "caution": "Some of these results are doubtful; see the notes after them.", "values": {"electron_mass_mₑ": 25, "electron_masses_by_direction_mₑ": {"along b": 13, "at 11° from the normal to the ab plane": 33, "at 11° from a": "over 50"}, "electron_density_of_states_mass_mₑ": 18, "effective_density_of_conduction_states_at_300_K_per_cm3": 1.9e+21, "distance_to_the_next_conduction_band_of_its_spin_eV": 0.0, "hole_mass_mₑ": 1.2, "hole_masses_by_direction_mₑ": {"at 9° from the normal to the bc plane": 0.7, "along b": 1.2, "at 9° from c": 3.5}, "hole_density_of_states_mass_mₑ": 1.3, "effective_density_of_valence_states_at_300_K_per_cm3": 3.6e+19, "distance_to_the_next_valence_band_of_its_spin_eV": 0.17}, "structure": {"cell": {"a": 5.372, "b": 3.564, "c": 9.925, "beta": 100.76}, "sites": [["Li", "2e", 0.0825, 0.25, 0.3523], ["Gd", "2e", 0.5297, 0.25, 0.8096], ["C", "2e", 0.7105, 0.25, 0.469], ["C", "2e", 0.9204, 0.25, 0.1086], ["N", "2e", 0.1476, 0.25, 0.1554], ["N", "2e", 0.6898, 0.25, 0.3423], ["N", "2e", 0.6905, 0.25, 0.0666], ["N", "2e", 0.7451, 0.25, 0.5934]], "relaxed_in": "r²SCAN", "starting_structure": "a guess, made by putting other elements into another crystal's structure, and relaxing or resizing it with learned potentials"}, "ground_state": {"method": "r²SCAN", "program": "dft", "energy_above_hull_meV_per_atom": 11, "magnetic_order": "antiferromagnetic", "kind_of_order_is_decided_in_this_method": false}, "notes_on_the_results": {"notes": ["Electrons: 13.3 mₑ along b, 33.2 at 11° from the normal to the ab plane and 61 at 11° from a, with a harmonic mean of 24.7. Their density-of-states mass, with all bands and valleys, is 18.0 mₑ. At the edge's own wavevector, the next band of its spin lies 0.06 eV higher. Among the states within 0.1 eV of the edge, that vertical distance falls to zero.", "The conduction bottom is probably gadolinium's empty 4f level, as it chiefly was in 161 of the 162 similar crystals with such heavy electrons whose edges we analysed. The electrons' masses then depend strongly on where that level falls, and in one repeat a second code's was nearly three times as heavy.", "The magnetic cell is twice as large as the crystal's primitive cell. That folds the bands, so the next band can be the same one, brought from another wavevector.", "The remaining notes are on the crystal's structure and ground state.", "The magnetic order is undecided, since the lowest states are too close to rank with confidence.", "The gap depends on the order: in r²SCAN and on the same k-points, another state, with a net moment of 7.0 μB per formula unit, has a gap that is 0.05 eV narrower."], "on_the_method": {"known_error": "We have no test on magnets or on bands as narrow as its electrons', whose masses depend strongly on the functional, and whose real carriers often hop as small polarons."}}, "run_times": {"this_property": ["r²SCAN single point with band energies, 6 runs (32 atoms, 108 k-points, spin-polarised): from 38 s (bands at 1 k-point) to 2.1 min (bands at 320 k-points) on 16 vCPUs (Intel Xeon), summing to 8.6 min.", "BoltzTraP2, band interpolation and Boltzmann transport (32 atoms, 40 bands, 606 irreducible k-points): 20 s on 4 vCPUs (AMD EPYC).", "Together these used 2.3 vCPU-hours."]}}